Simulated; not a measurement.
{"material": "Fd-3m LaPt₂(110) on Pnma SrTa₂O₆(100)", "family": "metals on semiconductors and insulators", "design": {"substrate": "SrTa2O6", "film": "LaPt2", "fit": 1}, "method": "One abrupt interface between two stoichiometric slabs in vacuum, at 0 K, with the film strained to the substrate. Indices are on the axes of each space group's standard setting. Each crystal was relaxed beforehand in r²SCAN+rVV10 in VASP. The learned potential PET-MAD ranked its faces and endings, and with D3 chose the arrangement, and but for magnetic metals and some other magnets set the film's thinning and inner displacements and each slab's far face, which DFT holds as they are. r²SCAN+rVV10 in our DFT code (PAW, 480 eV, dipole correction) relaxed up to 6 Å on each side of the interface, and the same atoms of each slab alone, for up to three pairs of endings. The values are those of the pair with the highest work of separation less the cost of its two cuts, which is the potential's less what the bare slabs gain in DFT. Band edges are those of the unstrained bulk crystals in HSE06, plus any spin–orbit shift from r²SCAN in VASP, lined up by the atoms' potentials in each slab's middle, and followed to the interface along any field there.", "check_against_measurements": {"summary": "The barriers were compared with published measurements on 249 pairs, whatever face was measured and with a pair's two barriers related by its measured gap, and were 0.45 eV off for electrons and 0.53 for holes (root mean square), with the largest misses on wide gaps. Their differences between two substrates under one metal beat predicting none, though for electrons only narrowly without the gaps of over 5 eV, but those between two metals on one substrate didn't: they were 0.44 eV off against 0.38, though 70% of those measured at 0.2 eV or more had the right sign. The works were compared with those of 62 pairs, mostly from liquid drops on ceramics or glass and then raised by 28% (the median by which the solid metals' calculated surface energies exceed their liquids' measured surface tensions), and were 0.76 J/m² too high on average, most of all on nitrides, SiC and diamond, and their differences were worse than predicting none (1.04 against 0.54 J/m²). The dipole is unchecked. Where two metals' barriers were calculated to differ by 0.65 eV or more, the measured difference was typically a third of that, so a ranking of metals is the calculation's, and may not hold in real contacts. The 25 electron barriers that were calculated at 0.6 eV or less, with 1.5 eV or more for holes, were 0.5 eV too low on average. About a fifth of the library was added after this comparison: most of its magnets, ordered alloys and semimetals, every crystal of over 24 atoms, and those with Pr, Nd or a noble gas. Eleven electron barriers with those metals, seven of them Cr's, were then 0.77 eV off, or 0.43 without Cr on BN, which was 2.2 eV too low. Three more were stopped unfinished.", "properties": {"electron barrier": {"bar": "missed, with an error in a change of substrate of 0.63 eV, against a bar of 0.40 and 1.31 for predicting no change", "least_change_taken_as_resolved": "0.65 eV"}, "hole barrier": {"bar": "missed, with an error in a change of substrate of 0.80 eV, against a bar of 0.40 and 1.71 for predicting no change", "least_change_taken_as_resolved": "0.8 eV"}}, "failed": {"a barrier's change between two metals on one substrate": "an error of 0.44 eV, against a bar of 0.40 and 0.38 for predicting no change", "work of separation": "an error in a change of 1.04 J/m², against a bar of 0.45 and 0.54 for predicting no change"}}, "known_limit": "Against measurements of liquid metals on crystals with a gap, this method's works of separation did worse than predicting no change. They are those of ideal, clean faces, and can be many times the measured ones, above all on diamond, SiC and nitrides.", "warnings": ["Only those faces of SrTa₂O₆ that have small cells were tried, so it may have one of lower energy.", "Nothing tests how far the two crystals would react in time, or whether this interface could be grown. Other faces, endings or oxygen contents can give very different values."], "caution": "Some of these results are doubtful; see the notes after them.", "substrate": {"formula": "SrTa2O6", "space_group": "Pnma", "lattice_lengths_A": [11.004, 7.622, 5.608], "face": "(100)", "cells_in_the_ending": 1, "outer_planes_before_relaxing": "SrO₂, Ta₂O₂ at 1.3 Å, O₂ at 2.1 Å, O₂ at 2.9 Å", "on_the_relaxed_bare_face": "each element's outermost atom lies at a depth of 0.0 Å for O, 0.4 Å for Sr and 1.6 Å for Ta", "hse06_gap_eV": 4.8, "r2scan_rvv10_gap_without_spin_orbit_coupling_eV": 3.81, "spin_orbit_coupling_included": true, "bare_ionisation_energy_eV": 7.84, "bare_electron_affinity_eV": 3.03}, "film": {"formula": "LaPt2", "space_group": "Fd-3m", "lattice_lengths_A": [7.801, 7.801, 7.801], "face": "(110)", "cells_in_the_ending": 1, "outer_planes_before_relaxing": "La₂Pt₂, Pt₂ at 1.4 Å, La₂Pt₂ at 2.8 Å", "on_the_relaxed_bare_face": "each element's outermost atom lies at a depth of 0.0 Å for La and 0.4 Å for Pt", "note": "The lattice lengths are the unstrained crystal's, and the bare levels the strained film's.", "bare_work_function_eV": 2.7}, "fit": "1 cell of LaPt₂(110) on 1 of SrTa₂O₆(100), with [1-10] along [001], in 42.7 Å² and 102 atoms; the film is strained by +1.7% and −2.3% in the plane and +0.9% along its normal", "values": {"electron_barrier_eV": 0.33, "hole_barrier_eV": 4.47, "work_of_separation_J_per_m2": 1.75, "shortest_distance_across_A": 2.36, "interface_dipole_eV": -0.67}, "standard_errors": {"electron_barrier_eV": 0.2, "hole_barrier_eV": 0.2, "interface_dipole_eV": 0.2}, "definitions": {"electron_barrier_eV": "The substrate's conduction edge less the Fermi level.", "hole_barrier_eV": "The Fermi level less the substrate's valence edge.", "work_of_separation_J_per_m2": "The energy to part the interface into two relaxed slabs, with the film still strained.", "shortest_distance_across_A": "The shortest distance between an atom of the substrate and one of the film.", "interface_dipole_eV": "How far joining raises the film's levels against the substrate's, from where a common vacuum level puts them.", "standard_errors": "Rough allowances for tied endings, a field in a slab, charge in r²SCAN's bands or a semimetal's gap on the k-mesh. They aren't statistical, and leave out the method's own error."}, "search": ["the learned potential PET-MAD, with D3's dispersion, relaxed 30 placings of 3 pairs of endings, and has a work of separation of 1.96 J/m² for this one", "SrTa₂O₆ ends, before relaxing and in one cell of its face, in SrO₂, Ta₂O₂ at 1.3 Å, O₂ at 2.1 Å, O₂ at 2.9 Å", "LaPt₂ ends, before relaxing and in one cell of its face, in La₂Pt₂, Pt₂ at 1.4 Å, La₂Pt₂ at 2.8 Å"], "other_endings": ["in the same DFT with LaPt₂ ending in Pt, La₂Pt₂ at 1.4 Å, Pt₂ at 2.8 Å (the cut goes through a plane of Pt₂, and leaves it partly filled, with Pt), which ranks 0.17 J/m² behind: electron barrier 0.31 eV, hole barrier 4.49 eV, dipole +0.43 eV and work of separation 1.52 J/m², with a bare work function of 3.77 eV for LaPt₂ and La–O nearest across (its joined cell's furthest atom, of La, moved 1.07 Å; less sure, for charge in r²SCAN's own bands)", "in the same DFT with LaPt₂ ending in Pt₂, La₂Pt₂ at 1.4 Å, Pt₂ at 2.8 Å, which ranks 0.39 J/m² behind: electron barrier 0.27 eV, hole barrier 4.53 eV, dipole +0.06 eV and work of separation 1.32 J/m², with a bare work function of 3.36 eV for LaPt₂ and Pt–O nearest across (its joined cell's furthest atom, of La, moved 1.28 Å; less sure, for charge in r²SCAN's own bands, a rearranged joined cell and a rearranged bare slab)"], "bonding": "shortest distance across 2.36 Å (La–O, the film's atom first); contacts within 1.17 times their covalent radii and 0.7 Å of both atoms' shortest: La–O 9.4 per nm² at 2.36–2.50 Å, Pt–Sr 7.0 per nm² at 3.21–3.69 Å, Pt–Ta 2.3 per nm² at 3.48 Å", "structure": {"cell_A": [[5.608, 0.0, 0.0], [0.0, 7.622, 0.0], [0.0, 0.0, 50.4]], "symbols": "O O Sr O Ta Ta O O O O O O Ta Ta O Sr O O O O Sr O Ta Ta O O O O O O Ta Ta O Sr O O O O Sr O Ta Ta O O O O O O Ta Ta O Sr O O O O Sr O Ta Ta O O O O O O Ta Ta O Sr O O Pt Pt La La Pt Pt Pt Pt La La Pt Pt Pt Pt La La Pt Pt Pt Pt La La Pt Pt Pt Pt La La Pt Pt", "substrate_atoms": 72, "positions_from_the_learned_potential_A": [[3.25, 0.17, 7.37], [3.26, 3.65, 7.37], [4.84, 1.91, 7.76], [1.99, 5.72, 8.81], [2.43, 7.59, 8.96], [2.44, 3.85, 8.96], [2.75, 1.91, 9.32], [0.53, 3.45, 9.34], [0.52, 0.36, 9.34], [3.59, 4.26, 10.43], [3.59, 7.18, 10.43], [0.25, 5.72, 11.09], [5.37, 0.01, 11.1], [5.37, 3.79, 11.1], [4.87, 1.91, 11.27], [2.58, 5.72, 12.3], [1.22, 0.27, 12.39], [1.22, 3.55, 12.39], [4.38, 7.36, 12.93], [4.38, 4.08, 12.93], [3.02, 1.91, 13.1], [0.79, 5.72, 14.1], [0.21, 7.59, 14.23], [0.21, 3.84, 14.23], [5.43, 1.91, 14.28], [2.02, 3.43, 15.01], [2.02, 0.38, 15.01], [4.83, 4.19, 15.83], [4.83, 7.24, 15.83], [2.62, 5.72, 16.55], [3.02, 0.03, 16.6], [3.02, 3.78, 16.6], [3.59, 1.91, 16.74], [0.21, 5.72, 17.73], [1.58, 0.26, 17.9], [1.58, 3.55, 17.9], [4.03, 7.36, 18.43], [4.03, 4.08, 18.43], [5.39, 1.91, 18.6], [2.01, 5.72, 19.6], [2.59, 7.59, 19.74], [2.59, 3.84, 19.74], [2.99, 1.91, 19.78], [0.78, 3.43, 20.51], [0.78, 0.38, 20.51], [3.59, 4.19, 21.33], [3.59, 7.24, 21.33], [0.18, 5.72, 22.05], [5.4, 0.03, 22.1], [5.4, 3.78, 22.1], [4.82, 1.91, 22.24], [2.59, 5.72, 23.24], [1.22, 0.26, 23.4], [1.22, 3.55, 23.4], [4.36, 7.36, 23.99], [4.4, 4.09, 23.98], [3.0, 1.94, 23.98], [0.8, 5.74, 25.19], [0.19, 7.6, 25.21], [0.22, 3.85, 25.24], [5.51, 1.91, 25.3], [2.18, 3.49, 25.91], [2.09, 0.4, 25.95], [4.83, 4.12, 26.83], [4.88, 7.32, 26.92], [2.86, 5.71, 27.8], [3.01, 0.06, 27.5], [2.96, 3.71, 27.6], [3.69, 1.88, 27.95], [0.25, 5.64, 28.57], [1.7, 0.2, 28.88], [1.35, 3.39, 28.45], [2.82, 1.84, 43.03], [0.02, 6.07, 43.03], [2.82, 6.56, 42.59], [0.01, 1.34, 42.59], [1.41, 3.95, 41.76], [4.22, 3.95, 41.76], [0.01, 5.88, 40.42], [2.82, 2.01, 40.42], [0.01, 2.91, 39.18], [2.81, 4.98, 39.18], [4.22, 0.13, 39.08], [1.42, 0.13, 39.08], [2.82, 2.04, 37.72], [0.01, 5.85, 37.73], [2.82, 6.8, 36.33], [0.01, 1.08, 36.33], [1.41, 3.94, 36.33], [4.23, 3.94, 36.33], [0.02, 5.79, 34.91], [2.81, 2.03, 34.98], [0.04, 2.78, 33.34], [2.82, 4.85, 33.67], [4.22, 0.12, 33.65], [1.43, 0.11, 33.61], [2.9, 2.02, 32.09], [5.56, 6.18, 31.93], [2.76, 7.0, 30.97], [0.01, 1.9, 29.61], [1.52, 4.12, 31.14], [4.24, 4.07, 30.87]], "relaxed_positions_A": [[3.25, 0.17, 7.37], [3.26, 3.65, 7.37], [4.84, 1.91, 7.76], [1.99, 5.72, 8.81], [2.43, 7.59, 8.96], [2.44, 3.85, 8.96], [2.75, 1.91, 9.32], [0.53, 3.45, 9.34], [0.52, 0.36, 9.34], [3.59, 4.26, 10.43], [3.59, 7.18, 10.43], [0.25, 5.72, 11.09], [5.37, 0.01, 11.1], [5.37, 3.79, 11.1], [4.87, 1.91, 11.27], [2.58, 5.72, 12.3], [1.22, 0.27, 12.39], [1.22, 3.55, 12.39], [4.38, 7.36, 12.93], [4.38, 4.08, 12.93], [3.02, 1.91, 13.1], [0.79, 5.72, 14.1], [0.21, 7.59, 14.23], [0.21, 3.84, 14.23], [5.43, 1.91, 14.28], [2.02, 3.43, 15.01], [2.02, 0.38, 15.01], [4.83, 4.19, 15.83], [4.83, 7.24, 15.83], [2.62, 5.72, 16.55], [3.02, 0.03, 16.6], [3.02, 3.78, 16.6], [3.59, 1.91, 16.74], [0.21, 5.72, 17.73], [1.58, 0.26, 17.9], [1.58, 3.55, 17.9], [4.03, 7.36, 18.43], [4.03, 4.08, 18.43], [5.39, 1.91, 18.6], [2.01, 5.72, 19.6], [2.59, 7.59, 19.74], [2.59, 3.84, 19.74], [2.99, 1.91, 19.78], [0.78, 3.43, 20.51], [0.78, 0.38, 20.51], [3.59, 4.19, 21.33], [3.59, 7.24, 21.33], [0.18, 5.72, 22.05], [5.4, 0.03, 22.1], [5.4, 3.78, 22.1], [4.82, 1.91, 22.24], [2.59, 5.72, 23.24], [1.22, 0.26, 23.4], [1.22, 3.55, 23.4], [4.39, 7.37, 23.94], [4.4, 4.09, 23.92], [3.02, 1.91, 24.08], [0.8, 5.74, 25.18], [0.22, 7.61, 25.24], [0.19, 3.85, 25.25], [5.44, 1.92, 25.3], [2.11, 3.5, 25.9], [2.02, 0.43, 26.04], [4.73, 4.16, 26.77], [4.79, 7.29, 26.84], [2.8, 5.67, 27.92], [2.99, -0.02, 27.65], [2.87, 3.67, 27.62], [3.6, 1.9, 27.89], [0.14, 5.63, 28.53], [1.58, 0.16, 28.95], [1.23, 3.37, 28.4], [2.81, 1.82, 43.03], [0.01, 6.05, 43.02], [2.81, 6.55, 42.58], [0.0, 1.32, 42.58], [1.4, 3.93, 41.75], [4.21, 3.93, 41.75], [0.01, 5.86, 40.41], [2.81, 1.99, 40.42], [0.0, 2.89, 39.17], [2.8, 4.96, 39.17], [4.21, 0.12, 39.07], [1.41, 0.12, 39.07], [2.81, 2.02, 37.71], [0.01, 5.83, 37.72], [2.81, 6.78, 36.32], [0.0, 1.06, 36.33], [1.4, 3.93, 36.33], [4.22, 3.92, 36.32], [0.01, 5.82, 34.97], [2.8, 1.98, 34.98], [0.03, 2.77, 33.33], [2.79, 4.82, 33.66], [4.21, 0.09, 33.62], [1.42, 0.08, 33.57], [2.9, 2.03, 32.17], [5.53, 5.87, 32.2], [2.81, 6.91, 30.95], [-0.13, 1.8, 29.52], [1.48, 4.04, 31.07], [4.18, 4.03, 30.83]], "largest_force_eV_per_A": 0.078}, "notes_on_the_results": {"warnings": ["The Fermi level has reached r²SCAN's own conduction band, whose carriers hold it back, so the barriers are less sure. The edges are read just behind the relaxed atoms.", "The joined cell has rearranged, moving an atom of La in LaPt₂ by 1.5 Å, and another search could end elsewhere."]}, "run_times": ["structure search with the learned potential PET-MAD and D3 (102 atoms): 241 s on 16 vCPUs (AMD EPYC).", "r²SCAN+rVV10 potentials and edges of a bulk crystal in our DFT code (36 atoms): 10 s on 16 vCPUs (AMD EPYC).", "HSE06 band edges of a bulk crystal in our DFT code (36 atoms): 20 s on 60 vCPUs (AMD EPYC).", "r²SCAN+rVV10 relaxation of a slab in our DFT code, 6 runs (30 to 102 atoms): 62 to 458 s each on 16 vCPUs (AMD EPYC, Intel Xeon).", "r²SCAN+rVV10 single point of a slab in our DFT code, 6 runs (30 to 102 atoms): 47 to 290 s each on 16 vCPUs (AMD EPYC, Intel Xeon).", "r²SCAN+rVV10 relaxation of a slab in our DFT code (30 atoms): 281 s on 16 vCPUs (Intel Xeon).", "r²SCAN+rVV10 single point of a slab in our DFT code (30 atoms): 185 s on 16 vCPUs (AMD EPYC)."]}